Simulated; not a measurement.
{"formula": "RaPtH6", "space_group": "R-3m", "property": "Bader charges", "method": {"name": "r²SCAN, with Bader's analysis of the density", "program": "our DFT code", "known_error": "In our tests on over 100 crystals, our DFT code's and VASP's mean charges of an element differed by 0.01 e in the median, and by about 0.3 e at most, in perchlorates, where our DFT code's match a calculation with all the electrons."}, "notes": ["A Bader charge is not an oxidation state: in a salt it's usually smaller, and in an alloy it also counts how the atoms share the space.", "Our own script averages the atoms' charges, and gives any maximum of the density on a bond between two like atoms of a non-metal or metalloid to those atoms.", "The values leave out spin–orbit coupling.", "The remaining notes are on the crystal's structure and ground state.", "Nearly all the compounds of Ra from which the hull is built are copies of like elements' compounds, so a missing competing phase is likelier than usual.", "The gap in r²SCAN is typically 20 to 30% too narrow, by our tests.", "With spin–orbit coupling a gap in r²SCAN is usually too narrow, so it needn't be nearer the real one than the gap without."], "values": {"mean_charges_e": {"Ra": 1.62, "Pt": 0.08, "H": -0.28}, "mean_basin_volumes_Å3": {"Ra": 30.4, "Pt": 21.4, "H": 8.5}}, "structure": {"cell": {"a": 5.232, "c": 13.031}, "sites": [["Ra", "3a", 0, 0, 0], ["Pt", "3b", 0, 0, 0.5], ["H", "18h", 0.1498, 0.8502, 0.4302]], "relaxed_in": "r²SCAN", "starting_structure": "a guess, made by putting other elements into another crystal's structure, with its cell estimated from like compounds, by learned potentials and a fit to DFT's volumes"}, "ground_state": {"method": "r²SCAN", "program": "our DFT code", "energy_above_hull_meV_per_atom": 0, "magnetic_order": "none"}, "run_times": {"this_property": ["Our DFT code, r²SCAN single point with Bader charges (8 atoms, 7×7×7 k-mesh): 10 s on 4 vCPUs (Intel Xeon)."]}}